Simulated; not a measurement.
{"property": "nucleation of a metal on a surface: a small cluster, flat against heaped", "metal": "Ag", "atoms": 2, "substrate": "bare β-Si₃N₄(0001)", "series": ["Ag clusters on bare β-Si₃N₄(0001), by the number of atoms", "Clusters of 2 atoms on bare β-Si₃N₄(0001), by the metal", "Clusters of 2 Ag atoms, by the substrate"], "slab": "The slab was cut from the bulk crystal, with five atomic planes. Its lowest layers are held at the bulk's places, and their cut bonds are capped with H. Its top was annealed with the learned potential PET-MAD-S 1.6, and r²SCAN+rVV10 then chose among several forms. Its cell has 123 atoms. This is the cleaved face, whose threefold Si and twofold N atoms have states in the gap. The crystal's own narrow channels run straight through the slab, to its held back. So a structure in which the slab's atoms have moved far can count some of that gain as binding.", "method": "Plane-wave PAW DFT, with a dipole correction, a 2×2 k-mesh and 0.03 eV of Gaussian smearing, from which the energies are extrapolated to none. r²SCAN+rVV10 (cutoff 510 eV) chose the structures. PBEsol (510 eV) and rev-vdW-DF2 (510 eV) relaxed those again wherever they give a value, with no wider search. All are on r²SCAN+rVV10's lattice. HSE06+D3(BJ) (510 eV) gives single points on r²SCAN+rVV10's structures. In the DFT code each final energy had a search for lower electronic states with collinear spins, which doesn't try every magnetic order. There is no spin–orbit, zero-point or thermal term, and no vibrations were calculated. The free atom is in each method's lowest state, which needn't be the real atom's.", "search": "The learned potentials PET-MAD-S v1.6.0 and PET-OMat-S v1.0.0 (with D3) and a third one relaxed 350 random, grown and altered starts, and any that split or came within 4.3 Å of its periodic image was dropped. r²SCAN+rVV10 at 450 eV on a 1×1 k-mesh shifted off Γ began to relax 8 of their low structures, and went on with 4, of which 2 had the full settings. A potential also chose some of the relaxations' steps, but every structure here ends on DFT's own forces (at most 0.06 eV/Å, or 0.08 in the other relaxed methods).", "definitions": "A cluster is heaped if an atom sits on top of others, or stands over 1.2 Å above one and clearly further from the slab, so an upright one counts. Any other is called flat, and can be tilted, puckered or even three-dimensional. Either may be a saddle. One under which a bond of the slab has parted counts apart, as reacted. Reactions, alloying and defects weren't searched for. But for their difference, the energies are of the lower of flat and heaped, and a positive binding is a gain.", "known_errors": "This method missed our own marks against measurements. In r²SCAN+rVV10, dimers' binding on metals had a median error of 47% (0.09 eV; always guessing the measured median gives 34%), too strong in 6 of 14, with the right sign in 10 of 11 changes over 0.1 eV. Lone atoms' binding, nearly all on metals, had a median error of 26% (0.53 eV; always guessing the measured median gives 15%), too strong in 21 of 26, with the right sign in 48 of 62 changes over 0.1 eV. Whether the flat cluster of six is the lower gave the observed wetting in 50 of 59 pairs, and wrongly said 'wets' in 9 and 'does not wet' in 0, while guessing that metals alone are wetted gets 50. No nitride, silica or passivated face was among these. A search of twice the effort from another seed, on 25 random pairs of this sort, ended over 0.1 eV lower for 8 of 129 structures and as much higher for 1 (by at most 1.2 eV, or 11% of that one's binding against free atoms). It found 6 forms that the first hadn't, and missed 3. With a denser mesh (and a metal one layer thicker) or a wider sheet, the binding per atom of 12 clusters of four against free atoms moved by at most 0.09 eV (2%). Heaped less flat moved by at most 0.11 eV (10% of its mean size), but for one case whose new search missed the lowest heap, by 2.0 eV.", "note": "Its flat form's atoms differ in height by 0.9 Å, so that form isn't a level layer.", "energies_eV": {"binding per atom, against lone adatoms": {"r²SCAN+rVV10": 0.08, "PBEsol": 0.15, "rev-vdW-DF2": 0.24, "HSE06+D3(BJ)": 0.15}, "binding of the last atom, against a lone adatom": {"r²SCAN+rVV10": 0.16, "PBEsol": 0.3, "rev-vdW-DF2": 0.48, "HSE06+D3(BJ)": 0.29}, "energy per atom over the bulk metal": {"r²SCAN+rVV10": 0.59, "PBEsol": 0.51, "rev-vdW-DF2": 0.47}, "binding per atom, against free atoms": {"r²SCAN+rVV10": 2.58, "PBEsol": 2.57, "rev-vdW-DF2": 2.3, "HSE06+D3(BJ)": 2.43}}, "agreement_on_the_sign": {"binding per atom, against lone adatoms": "all 4 methods agree"}, "forms_not_found": {"heaped": "The potentials' search gave no heaped structure, so DFT tried none."}, "structures_in_r²SCAN+rVV10": {"surface_cell_ang": [[13.16, 0.0], [-6.58, 11.4]], "flat": {"shape": "a line", "raised_atoms": 0, "distances_between_neighbours_ang": [2.87], "each_atom's_nearest_in_the_slab_ang": ["Si 2.38, N 2.43", "N 2.22, N 2.33, Si 2.48"], "heights_over_the_clean_slab's_highest_atom_but_H_ang": [1.47, 0.58], "largest_move_of_a_slab_atom_but_H_ang": 0.4, "bader_charge_e": 0.39, "atoms'_Hirshfeld_moments_muB": [0.0, 0.0], "moment_of_the_cell_muB": 0.0, "highest_filled_and_lowest_empty_level_on_the_mesh_from_the_vacuum_eV": [-4.97, -3.68], "binding_within_the_cluster_lifted_off_and_frozen_eV": 1.51, "binding_of_that_frozen_cluster_to_the_slab_eV": 3.66, "distance_to_its_periodic_image_ang": 10.5, "atoms_from_its_middle_ang": ["Ag -0.82 1.09 0.44", "Ag 0.82 -1.09 -0.44"], "nearest_slab_atoms_ang": ["N -1.04 -1.96 -1.27", "N 2.97 -1.52 -1.24", "Si -1.72 -0.42 -1.16", "N 0.67 1.91 -1.28", "Si 2.15 -2.92 -1.45", "N 1.08 -3.07 -2.77", "Si -0.66 -2.80 -2.68", "Si -0.33 1.83 -2.68", "N -1.36 0.44 -2.70"]}}, "states_in_HSE06+D3(BJ)": {"flat": {"moment_of_the_cell_muB": 0.0, "highest_filled_and_lowest_empty_level_on_the_mesh_from_the_vacuum_eV": [-5.21, -3.32]}, "clean slab": {"band_edges_from_the_vacuum_on_a_3x3_mesh_through_Gamma_eV": [-6.75, -3.02]}}, "lone_adatom": {"binding_against_the_free_atom_eV": {"r²SCAN+rVV10": 2.51, "PBEsol": 2.42, "rev-vdW-DF2": 2.06, "HSE06+D3(BJ)": 2.29}, "in_r²SCAN+rVV10": {"each_atom's_nearest_in_the_slab_ang": ["N 2.31, N 2.34, N 2.40"], "heights_over_the_clean_slab's_highest_atom_but_H_ang": [0.25], "largest_move_of_a_slab_atom_but_H_ang": 0.37, "bader_charge_e": 0.47, "atoms'_Hirshfeld_moments_muB": [0.1], "moment_of_the_cell_muB": 1.0, "highest_filled_and_lowest_empty_level_on_the_mesh_from_the_vacuum_eV": [-4.96, -3.75]}}, "free_atom's_unpaired_electrons": {"r²SCAN+rVV10": 1.0, "PBEsol": 1.0, "rev-vdW-DF2": 1.0, "HSE06+D3(BJ)": 1.0}, "bulk_metal_cohesive_energy_eV": {"r²SCAN+rVV10": 3.17, "PBEsol": 3.09, "rev-vdW-DF2": 2.77}, "clean_slab_in_r²SCAN+rVV10": {"band_edges_from_the_vacuum_on_a_3x3_mesh_through_Gamma_eV": [-6.19, -3.34]}, "run_times": ["relaxations with a learned potential, and not DFT, 5 runs (124 to 125 atoms): 1 to 17 s each on one shared H100.", "search for a cluster's structures on the learned potential PET-MAD-S v1.6.0, 2 runs (124 to 125 atoms): 318 to 579 s each on 8 vCPUs (Intel Xeon).", "search for a cluster's structures on the learned potential PET-OMat-S v1.0.0, 2 runs (124 to 125 atoms): 135 to 318 s each on 8 vCPUs (AMD EPYC, Intel Xeon).", "r²SCAN+rVV10 points of a first look at a cluster, in the DFT code, 6 runs (124 to 125 atoms): 98 to 409 s each on 8 vCPUs (AMD EPYC, Intel Xeon).", "r²SCAN+rVV10 points of a first look at a cluster (first steps chosen on PET-MAD-S v1.6.0, corrected to them), in the DFT code, 4 runs (124 to 125 atoms): 105 to 289 s each on 8 vCPUs (AMD EPYC, AMD EPYC 9755, Intel Xeon).", "r²SCAN+rVV10 points of a first look at a cluster (first steps chosen on PET-OMat-S v1.0.0, corrected to them), in the DFT code, 6 runs (124 to 125 atoms): 83 to 344 s each on 8 vCPUs (AMD EPYC, Intel Xeon).", "r²SCAN+rVV10 points that relax a cluster (first steps chosen on PET-OMat-S v1.0.0, corrected to them), in the DFT code, 3 runs (124 to 125 atoms): 71 to 181 s each on 8 vCPUs (AMD EPYC, Intel Xeon).", "r²SCAN+rVV10 points that relax a cluster, in the DFT code, 4 runs (124 to 125 atoms): 82 to 361 s each on 8 vCPUs (AMD EPYC, Intel Xeon).", "r²SCAN+rVV10 points that relax a cluster (first steps chosen on PET-MAD-S v1.6.0, corrected to them), in the DFT code (125 atoms): 158 s on 8 vCPUs (Intel Xeon).", "r²SCAN+rVV10 points that relax a cluster, with the search for lower states (first steps chosen on PET-OMat-S v1.0.0, corrected to them), in the DFT code (125 atoms): 555 s on 16 vCPUs (AMD EPYC 9755).", "r²SCAN+rVV10 points that relax a cluster, with the search for lower states (first steps chosen on PET-MAD-S v1.6.0, corrected to them), in the DFT code (125 atoms): 378 s on 16 vCPUs (Intel Xeon).", "PBEsol points that relax a cluster, with the search for lower states (first steps chosen on PET-OMat-S v1.0.0, corrected to them), in the DFT code (125 atoms): 118 s on 16 vCPUs (Intel Xeon).", "rev-vdW-DF2 points that relax a cluster, with the search for lower states (first steps chosen on PET-OMat-S v1.0.0, corrected to them), in the DFT code (125 atoms): 134 s on 16 vCPUs (Intel Xeon 6975P-C).", "HSE06+D3(BJ) single point of a cluster on its slab, with the search for lower states, in the DFT code, 2 runs (124 to 125 atoms): 875 to 1,918 s each on 32 vCPUs (AMD EPYC, AMD EPYC 9755).", "r²SCAN+rVV10 single points of a cluster lifted off its slab, with the search for lower states, in the DFT code (2 atoms): 66 s on 8 vCPUs (AMD EPYC 9755).", "r²SCAN+rVV10 relaxation of a clean slab (123 atoms): 102 s on 16 vCPUs (AMD EPYC).", "test of whether clusters break a slab's bonds, on the learned potential PET-MAD-S v1.6.0 (127 atoms): 324 s on 4 vCPUs (AMD EPYC).", "test of whether clusters break a slab's bonds, on the learned potential PET-OMat-S v1.0.0 (127 atoms): 167 s on 4 vCPUs (AMD EPYC).", "drawing of a cluster's random starts, 14 runs (124 to 129 atoms): 2 to 3 s each on 4 vCPUs (AMD EPYC, Intel Xeon).", "r²SCAN+rVV10 points that relax a cluster, with the search for lower states, in the DFT code (124 atoms): 404 s on 16 vCPUs (AMD EPYC 9755).", "PBEsol relaxation of a clean slab, 2 runs (123 atoms): 16 to 69 s each on 16 vCPUs (AMD EPYC).", "PBEsol points that relax a cluster, with the search for lower states, in the DFT code (124 atoms): 251 s on 16 vCPUs (Intel Xeon).", "rev-vdW-DF2 relaxation of a clean slab, 2 runs (123 atoms): 26 to 96 s each on 16 vCPUs (AMD EPYC).", "rev-vdW-DF2 points that relax a cluster, with the search for lower states, in the DFT code (124 atoms): 336 s on 16 vCPUs (Intel Xeon).", "r²SCAN+rVV10 single point of a clean slab, with the search for lower states, in the DFT code (123 atoms): 106 s on 16 vCPUs (AMD EPYC).", "r²SCAN+rVV10 states of a free atom in the DFT code (1 atoms): 31 s on 8 vCPUs (AMD EPYC).", "r²SCAN+rVV10 relaxation of a bulk metal in the DFT code (1 atoms): 9 s on 8 vCPUs (AMD EPYC).", "r²SCAN+rVV10 single point of a clean slab, for its band edges, in the DFT code (123 atoms): 8 s on one H200.", "PBEsol single point of a clean slab, with the search for lower states, in the DFT code (123 atoms): 71 s on 16 vCPUs (AMD EPYC).", "PBEsol states of a free atom in the DFT code (1 atoms): 12 s on 8 vCPUs (AMD EPYC).", "PBEsol relaxation of a bulk metal in the DFT code (1 atoms): 8 s on 8 vCPUs (AMD EPYC).", "rev-vdW-DF2 single point of a clean slab, with the search for lower states, in the DFT code (123 atoms): 98 s on 16 vCPUs (AMD EPYC).", "rev-vdW-DF2 states of a free atom in the DFT code (1 atoms): 23 s on 8 vCPUs (AMD EPYC).", "rev-vdW-DF2 relaxation of a bulk metal in the DFT code (1 atoms): 9 s on 8 vCPUs (AMD EPYC).", "HSE06+D3(BJ) single point of a clean slab, with the search for lower states, in the DFT code (123 atoms): 38 s on one H100.", "HSE06+D3(BJ) states of a free atom in the DFT code (1 atoms): 24 s on 8 vCPUs (AMD EPYC).", "HSE06+D3(BJ) single point of a clean slab, for its band edges, in the DFT code (123 atoms): 11 s on one H100."]}